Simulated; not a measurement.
{"formula": "HfSnF6", "space_group": "P2/c", "property": "orbital make-up of the electronic states", "method": {"name": "r²SCAN+rVV10, with Löwdin's projections of the states", "program": "our DFT code", "known_error": "In our tests on 61 crystals, our DFT code and VASP agreed within 0.05 eV on a centre and 1 point on a share nine times in ten, but another choice of orbitals often changes a share by 10 to 60% of itself, and typically moves a centre by 0.1 eV, or by 0.3 for an early metal's d and 0.7 for a metal's p."}, "notes": ["Our DFT code projects the states on free atoms' orbitals, made orthogonal by Löwdin's method, and our own script averages over energy, so counts and shares are approximate.", "A shell's centre is the mean energy of the middle 80% of its filled states, over all its element's atoms, and its marks are the means around their 10% and 90% points. Its count includes its share of the bonds, so a formally empty shell has one too.", "What a shell has below the lowest energy that is counted, as in the 2s bands of N, O and F, is left out, so its count can be short.", "Energies are from the valence-band top, and states are counted down to −12 eV, or −17 for Sn 5s. A shell may have gaps between its marks, so its centre is a mean and needn't be a level. Weight in a distant band can pull a mark far out, and the centre too.", "The shares of the highest filled and the lowest empty state are means over any states that are degenerate with them. Those within 0.3 eV can differ, since a flatter band nearby can outweigh that state.", "The rest of the states lies in shells that aren't named, such as most elements' outer s, or in no orbital, as between the atoms. Most metals' empty p shells aren't projected on, so their neighbours' counts and shares take in part of that weight.", "These states are calculated without spin–orbit coupling, which would split Hf 5d and Sn 5p.", "The remaining notes are on the crystal's structure and ground state.", "The gap of a halide in r²SCAN+rVV10 is typically 25 to 35% too narrow, by our tests."], "caution": "The crystal's structure or ground state is in some doubt; see the notes after the results.", "values": {"filled_shells": {"Hf 5d": {"electrons_per_atom": 1.4, "centre_eV": -5.26, "lower_mark_eV": -6.1, "upper_mark_eV": -3.4}, "Sn 5s": {"electrons_per_atom": 1.8, "centre_eV": -2.68, "lower_mark_eV": -7.3, "upper_mark_eV": -0.2}, "Sn 5p": {"electrons_per_atom": 0.7, "centre_eV": -4.28, "lower_mark_eV": -6.2, "upper_mark_eV": -0.4}, "F 2p": {"electrons_per_atom": 5.6, "centre_eV": -4.04, "lower_mark_eV": -5.9, "upper_mark_eV": -2.7}}, "shares_within_0.3_eV_of_the_valence_band_top_percent": {"Sn 5s": 57, "F 2p": 32, "Sn 5p": 8, "Hf 5d": 2, "the rest": 2}, "shares_within_0.3_eV_of_the_conduction_band_bottom_percent": {"Sn 5p": 67, "Hf 5d": 12, "F 2p": 9, "the rest": 11}, "shares_of_the_highest_filled_state_percent": {"Sn 5s": 58, "F 2p": 33, "Sn 5p": 7, "the rest": 1}, "shares_of_the_lowest_empty_state_percent": {"Sn 5p": 66, "Hf 5d": 16, "F 2p": 7, "the rest": 11}}, "structure": {"cell": {"a": 6.585, "b": 5.128, "c": 7.276, "beta": 119.88}, "sites": [["Hf", "2e", 0, 0.0206, 0.25], ["Sn", "2f", 0.5, 0.5297, 0.25], ["F", "4g", 0.1072, 0.1939, 0.0266], ["F", "4g", 0.2343, 0.3066, 0.4151], ["F", "4g", 0.3067, 0.1682, 0.81]], "relaxed_in": "r²SCAN+rVV10", "starting_structure": "a guess, made by putting other elements into another crystal's structure, and relaxing or resizing it with learned potentials"}, "ground_state": {"method": "r²SCAN+rVV10", "program": "our DFT code", "energy_above_hull_meV_per_atom": 0, "magnetic_order": "none"}, "notes_on_the_results": {"notes": ["The remaining notes are on the crystal's structure and ground state.", "Learned potentials relaxed some other structures of this formula and put them higher, and DFT didn't calculate them, so one may still be lower."]}, "run_times": {"this_property": ["Our DFT code, r²SCAN+rVV10 single point with density of states (16 atoms, 100 k-points, 990-point k-mesh for the density of states): 33 s on 16 vCPUs (AMD EPYC)."]}}